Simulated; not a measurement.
{"title": "Ordered monolayers of R–NH₂ (R = phenyl) on bare WC(0001), ending in W", "method": "Plane-wave PAW DFT in VASP 6.6.1, at 0 K with no vibrations. rev-vdW-DF2 relaxed the structures, and r²SCAN+rVV10, optB88-vdW and BEEF-vdW are single points on those. The three vdW-DFs use VASP's recommended PAW datasets at 500 eV, and r²SCAN+rVV10 harder ones at 600 eV. The single points have real-space projectors, a dipole correction and on a metal a finer mesh of k-points than the relaxations. Smearing is Gaussian, of 0.15 eV on a metal and otherwise 0.03, and energies are extrapolated to none. At each density, rigid molecules with extended chains were packed from random starts, the learned potential PET-MAD-S with D3 relaxed and varied the best of those, and DFT relaxed the lowest few. The free molecule is the lowest of up to four conformers, with its chain extended. Where a layer seemed to lie too high it had a further start, which was built from a like layer with another tail or on a like face, or came from a longer search on the potential. Further searches started with a ring lying flat on the face, and at each density also with an upright molecule beside it. That one was free to leave the face.", "known_errors": "This kind of calculation missed our marks against measured monolayers, each of which was compared at its measured density, or else at the one with the lowest energy per molecule. For 33 layers the change of work function was off by 0.5 to 0.6 eV (69 to 87%, by the functional), mostly too negative, which is about as poor as guessing one value. Only 8 of those were measured from a clean face, and there rev-vdW-DF2 was off by 0.4 eV (56%). The tilts of 22 were off by 23° (109%), mostly too large. The thicknesses of 13 were off by 18%, and the densities of 18 by 19%, both mostly too small. The energies are unchecked. A second, harder search of 55 random layers found a packing over 0.1 eV lower for 3 of them, by up to 0.3 eV (16%). It moved their changes of work function, which depend strongly on the packing, by about 0.14 eV (12%) on average, and by up to 1.6 eV. Finer k-points moved 16 layers' energies by at most 0.02 eV (0.3% on average). The layer is a perfect crystal with at most three molecules in its cell, on a flat face. So small a cell can space the heads unevenly, which overstates a layer's crowding. A real layer has disordered chains, domains and pinholes, and may rebuild the face, as thiolates do on Cu, Ag and Au by binding adatoms. The search started from the stated form of the head, with acidic protons free to move, so another form may be lower. No barrier to forming the layer, or to its falling apart, was calculated. The energies leave out the entropy that a gas loses on binding, and any solvent, so they don't by themselves say which density forms. ", "face": {"name": "bare WC(0001), ending in W", "made": "The slab was cut from the bulk crystal, with 7 atomic layers, and W outermost on both sides. The lowest 3 are held at the bulk's places. It keeps the lattice constants of r²SCAN+rVV10, and was relaxed again in each layer's own cell."}, "molecule": {"formula": "C₆H₇N", "smiles": "Nc1ccccc1", "R": "phenyl"}, "equation": "R–NH₂ → RNH₂*", "notation": "* marks what is on the face, and a negative energy is downhill from the clean face and the gas. A tilt is from the face's normal, and the thickness runs from the clean face's highest atom to each molecule's highest, both other than H, and is averaged over the cell's molecules. The change of work function is that of the vacuum level over the face, against that under the slab.", "layers": [{"molecules_per_nm²": 4.55, "area_per_molecule_Å²": 22.0, "molecules_in_the_cell": 2, "k_points": "6×7", "energy_of_the_equation_per_molecule_eV": {"rev-vdW-DF2": -1.83, "r²SCAN+rVV10": -1.94, "optB88-vdW": -1.78, "BEEF-vdW": -1.15}, "energy_per_area_in_rev-vdW-DF2_eV_per_nm²": -8.3, "change_of_work_function_eV": {"rev-vdW-DF2": -2.38, "r²SCAN+rVV10": -2.67, "optB88-vdW": -2.34, "BEEF-vdW": -2.31}, "work_function_of_the_clean_slab_eV": {"rev-vdW-DF2": 5.1, "r²SCAN+rVV10": 5.15, "optB88-vdW": 5.07, "BEEF-vdW": 5.09}, "tilt_of_each_tail_degrees": [87, 63], "thickness_Å": 4.3, "each_molecule's_bonds_to_the_face_Å": ["C–W 2.17, C–W 2.19, C–W 2.19, N–W 2.26, C–W 2.49, C–W 2.50, C–W 2.52, C–W 2.53, C–W 2.58, C–W 2.58, C–W 2.78, C–W 2.81, C–W 2.82", "none"], "packings_relaxed_with_the_potential": 80, "DFT's_other_packings_above_it_eV_per_molecule": [0.1], "doubts": ["Some of these results are doubtful; see the notes after them."], "notes_on_the_results": {"doubts": ["Not every molecule has a bond to the face, going by distances.", "A ring has leant over, and binds the metal through its own carbons, so its values are unlike an upright layer's, which in BEEF-vdW is often the lower."]}}, {"molecules_per_nm²": 3.9, "area_per_molecule_Å²": 25.6, "molecules_in_the_cell": 2, "k_points": "6×6", "energy_of_the_equation_per_molecule_eV": {"rev-vdW-DF2": -1.89, "r²SCAN+rVV10": -1.97, "optB88-vdW": -1.81, "BEEF-vdW": -1.14}, "energy_per_area_in_rev-vdW-DF2_eV_per_nm²": -7.4, "change_of_work_function_eV": {"rev-vdW-DF2": -1.73, "r²SCAN+rVV10": -2.01, "optB88-vdW": -1.7, "BEEF-vdW": -1.64}, "work_function_of_the_clean_slab_eV": {"rev-vdW-DF2": 5.13, "r²SCAN+rVV10": 5.15, "optB88-vdW": 5.08, "BEEF-vdW": 5.1}, "tilt_of_each_tail_degrees": [88, 19], "thickness_Å": 4.7, "each_molecule's_bonds_to_the_face_Å": ["C–W 2.18, C–W 2.20, C–W 2.20, N–W 2.28, C–W 2.50, C–W 2.51, C–W 2.54, C–W 2.57, C–W 2.62, C–W 2.64, C–W 2.79, C–W 2.81, C–W 2.82", "none"], "packings_relaxed_with_the_potential": 80, "DFT's_other_packings_above_it_eV_per_molecule": [0.04, 0.65], "doubts": ["Some of these results are doubtful; see the notes after them."], "notes_on_the_results": {"doubts": ["Not every molecule has a bond to the face, going by distances.", "A ring has leant over, and binds the metal through its own carbons, so its values are unlike an upright layer's, which in BEEF-vdW is often the lower."]}}, {"molecules_per_nm²": 3.42, "area_per_molecule_Å²": 29.3, "molecules_in_the_cell": 1, "k_points": "8×8", "energy_of_the_equation_per_molecule_eV": {"rev-vdW-DF2": -2.23, "r²SCAN+rVV10": -2.36, "optB88-vdW": -1.99, "BEEF-vdW": -1.02}, "energy_per_area_in_rev-vdW-DF2_eV_per_nm²": -7.6, "change_of_work_function_eV": {"rev-vdW-DF2": -2.66, "r²SCAN+rVV10": -2.98, "optB88-vdW": -2.63, "BEEF-vdW": -2.56}, "work_function_of_the_clean_slab_eV": {"rev-vdW-DF2": 5.13, "r²SCAN+rVV10": 5.15, "optB88-vdW": 5.09, "BEEF-vdW": 5.1}, "tilt_of_each_tail_degrees": [104], "thickness_Å": 3.8, "each_molecule's_bonds_to_the_face_Å": ["C–W 2.10, C–W 2.26, C–W 2.26, C–W 2.37, C–W 2.37, C–W 2.44, C–W 2.44, C–W 2.64, C–W 2.65"], "packings_relaxed_with_the_potential": 54, "DFT's_other_packings_above_it_eV_per_molecule": [0.2], "doubts": ["Some of these results are doubtful; see the notes after them."], "notes_on_the_results": {"doubts": ["A ring has leant over, and binds the metal through its own carbons, so its values are unlike an upright layer's, which in BEEF-vdW is often the lower."]}}], "between_the_densities": {"molecules_per_nm²_with_the_lowest_energy_per_molecule": {"rev-vdW-DF2": 3.42, "r²SCAN+rVV10": 3.42, "optB88-vdW": 3.42, "BEEF-vdW": 4.55}, "one_density_is_within_0.05_eV_of_the_lowest_in_every_method": false, "energy_of_each_added_molecule_eV": {"from 3.42 to 3.90 per nm²": {"rev-vdW-DF2": 0.5, "r²SCAN+rVV10": 0.8, "optB88-vdW": -0.6, "BEEF-vdW": -2.0}, "from 3.90 to 4.55 per nm²": {"rev-vdW-DF2": -1.5, "r²SCAN+rVV10": -1.8, "optB88-vdW": -1.6, "BEEF-vdW": -1.2}}, "note": "An added molecule's energy is a small difference between two layers, which magnifies their errors several times."}, "structure_of_one_layer": {"molecules_per_nm²": 3.42, "cell_Å": [[-5.035, 2.907, 0.0], [0.0, -5.814, 0.0], [0.0, 0.0, 36.0]], "atoms_Å": ["W -2.52 1.45 1.00 held", "C -0.84 -4.36 2.42 held", "W -2.52 1.45 3.83 held", "C -0.84 -4.36 5.26", "W -2.52 1.46 6.68", "C -0.85 -4.36 8.12", "W -2.52 1.45 9.54", "W 0.00 0.00 1.00 held", "C -3.36 -2.91 2.42 held", "W 0.00 0.00 3.83 held", "C -3.35 -2.91 5.26", "W 0.00 0.00 6.67", "C -3.34 -2.91 8.13", "W 0.02 0.00 9.49", "W -2.52 -1.45 1.00 held", "C -0.84 -1.45 2.42 held", "W -2.52 -1.45 3.83 held", "C -0.84 -1.46 5.26", "W -2.52 -1.46 6.68", "C -0.85 -1.46 8.12", "W -2.53 -1.45 9.54", "W 0.00 -2.91 1.00 held", "C -3.36 0.00 2.42 held", "W 0.00 -2.91 3.83 held", "C -3.36 0.00 5.26", "W 0.00 -2.91 6.69", "C -3.35 0.00 8.14", "W -0.00 -2.91 9.49", "N -3.74 -5.81 13.27", "C -2.80 -5.81 12.28", "C -2.31 -4.57 11.79", "C -0.87 -4.59 11.32", "C -0.09 -5.81 11.60", "C -0.87 -7.03 11.33", "C -2.31 -7.05 11.79", "H -4.18 -4.94 13.56", "H -4.18 -6.68 13.56", "H -2.59 -3.71 12.41", "H -0.30 -3.72 11.69", "H 0.72 -5.81 12.32", "H -0.31 -7.91 11.69", "H -2.59 -7.91 12.41"]}, "run_times": ["rev-vdW-DF2 relaxation of a molecule in VASP, with the learned potential PET-MAD-S choosing the steps (14 atoms): 173 s on 32 vCPUs (AMD EPYC).", "single points of a molecule in VASP, in rev-vdW-DF2, optB88-vdW, BEEF-vdW (14 atoms): 214 s on 32 vCPUs (AMD EPYC).", "single points of a molecule in VASP, in r²SCAN+rVV10 (14 atoms): 139 s on 32 vCPUs (AMD EPYC).", "search over packings with the learned potential PET-MAD-S and D3, 7 runs (70 to 84 atoms): 359 to 606 s each on 32 vCPUs (AMD EPYC, Intel Xeon).", "rev-vdW-DF2 relaxation in VASP, with the learned potential PET-MAD-S choosing the steps, 12 runs (56 to 84 atoms): 1,471 to 10,204 s each on 32 vCPUs (AMD EPYC, Intel Xeon).", "rev-vdW-DF2 relaxation in VASP, with the learned potential PET-MAD-S choosing the steps, 13 runs (28 to 49 atoms): 896 to 2,464 s each on 16 vCPUs (AMD EPYC, Intel Xeon).", "single points in VASP, in rev-vdW-DF2, optB88-vdW, BEEF-vdW, 2 runs (70 to 77 atoms): 2,347 to 4,156 s each on 32 vCPUs (AMD EPYC, Intel Xeon).", "single points in VASP, in r²SCAN+rVV10, 6 runs (28 to 77 atoms): 2,188 to 4,244 s each on 32 vCPUs (AMD EPYC, Intel Xeon).", "single points in VASP, in rev-vdW-DF2, with spin, 2 runs (70 to 77 atoms): 520 to 1,403 s each on 32 vCPUs (AMD EPYC, Intel Xeon).", "single points in VASP, in rev-vdW-DF2, optB88-vdW, BEEF-vdW, 4 runs (28 to 49 atoms): 2,338 to 4,214 s each on 16 vCPUs (AMD EPYC).", "search over packings with the learned potential PET-MAD-S and D3, 2 runs (42 atoms): 165 to 172 s each on 16 vCPUs (AMD EPYC, Intel Xeon).", "single points in VASP, in rev-vdW-DF2, with spin (42 atoms): 1,213 s on 16 vCPUs (AMD EPYC)."]}